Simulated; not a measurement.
{"title": "A surface atom takes a neighbour's end group (the surface: 4H-SiC(000-1), with one F on each top C atom; the site: 1; the atom's end groups: F₃; the atom's bonds to the solid: 1; the earlier steps: 2 × F₂; the group that moves: F)", "sort": "a surface atom takes a neighbour's end group", "series": [{"series": "A surface atom takes a neighbour's end group (the atom's end groups: F₃; the atom's bonds to the solid: 1; the earlier steps: 2 × F₂; the group that moves: F)", "what_changes": "the surface and its site", "here": "4H-SiC(000-1), with one F on each top C atom; site 1; (*Si)CF₃"}], "method": "The structures were to be converged with r²SCAN+rVV10 on a slab, in VASP 6.6.1, after any search for them with a learned potential.", "no_result": "An earlier step's product didn't relax, or didn't hold together, in DFT. ", "run_times": ["r²SCAN+rVV10 relaxation in VASP, with the learned potential PET-MAD choosing the steps (120 atoms): 377 s on 16 vCPUs (AMD EPYC).", "r²SCAN+rVV10 single point in VASP, after a rough start in RPBE, 3 runs (120 to 122 atoms): 210 to 1,023 s each on 32 vCPUs (AMD EPYC).", "search for the lowest product with the learned potential PET-MAD and D3(BJ) (122 atoms): 343 s on 16 vCPUs (AMD EPYC).", "r²SCAN+rVV10 relaxation in VASP, with the learned potential PET-MAD choosing the steps, 2 runs (120 to 122 atoms): 251 to 548 s each on 32 vCPUs (AMD EPYC).", "r²SCAN+rVV10 relaxation of a molecule in VASP, with the learned potential PET-MAD choosing the steps (2 atoms): 123 s on 8 vCPUs (AMD EPYC).", "r²SCAN+rVV10 single point of a molecule in VASP, after a rough start in RPBE (2 atoms): 95 s on 8 vCPUs (AMD EPYC)."]}